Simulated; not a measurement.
{"material": "Pm-3m PrHg(110) on F-43m CdSe(110)", "family": "metals on semiconductors and insulators", "design": {"substrate": "CdSe F-43m", "film": "PrHg", "fit": 1}, "method": "One abrupt interface between two stoichiometric slabs in vacuum, at 0 K, with the film strained to the substrate. Indices are on the axes of each space group's standard setting. Each crystal was relaxed beforehand in r²SCAN+rVV10 in VASP. The learned potential PET-MAD ranked its faces and endings, and with D3 chose the arrangement, and but for magnetic metals and some other magnets set the film's thinning and inner displacements and each slab's far face, which DFT holds as they are. r²SCAN+rVV10 in our DFT code (PAW, 480 eV, dipole correction) relaxed up to 6 Å on each side of the interface, and the same atoms of each slab alone, for up to three pairs of endings. The values are those of the pair with the highest work of separation less the cost of its two cuts, which is the potential's less what the bare slabs gain in DFT. Band edges are those of the unstrained bulk crystals in HSE06, plus any spin–orbit shift from r²SCAN in VASP, lined up by the atoms' potentials in each slab's middle, and followed to the interface along any field there.", "check_against_measurements": {"summary": "The barriers were compared with published measurements on 249 pairs, whatever face was measured and with a pair's two barriers related by its measured gap, and were 0.45 eV off for electrons and 0.53 for holes (root mean square), with the largest misses on wide gaps. Their differences between two substrates under one metal beat predicting none, though for electrons only narrowly without the gaps of over 5 eV, but those between two metals on one substrate didn't: they were 0.44 eV off against 0.38, though 70% of those measured at 0.2 eV or more had the right sign. The works were compared with those of 62 pairs, mostly from liquid drops on ceramics or glass and then raised by 28% (the median by which the solid metals' calculated surface energies exceed their liquids' measured surface tensions), and were 0.76 J/m² too high on average, most of all on nitrides, SiC and diamond, and their differences were worse than predicting none (1.04 against 0.54 J/m²). The dipole is unchecked. Where two metals' barriers were calculated to differ by 0.65 eV or more, the measured difference was typically a third of that, so a ranking of metals is the calculation's, and may not hold in real contacts. The 25 electron barriers that were calculated at 0.6 eV or less, with 1.5 eV or more for holes, were 0.5 eV too low on average. About a fifth of the library was added after this comparison: most of its magnets, ordered alloys and semimetals, every crystal of over 24 atoms, and those with Pr, Nd or a noble gas. Eleven electron barriers with those metals, seven of them Cr's, were then 0.77 eV off, or 0.43 without Cr on BN, which was 2.2 eV too low. Three more were stopped unfinished.", "properties": {"electron barrier": {"bar": "missed, with an error in a change of substrate of 0.63 eV, against a bar of 0.40 and 1.31 for predicting no change", "least_change_taken_as_resolved": "0.65 eV"}, "hole barrier": {"bar": "missed, with an error in a change of substrate of 0.80 eV, against a bar of 0.40 and 1.71 for predicting no change", "least_change_taken_as_resolved": "0.8 eV"}}, "failed": {"a barrier's change between two metals on one substrate": "an error of 0.44 eV, against a bar of 0.40 and 0.38 for predicting no change", "work of separation": "an error in a change of 1.04 J/m², against a bar of 0.45 and 0.54 for predicting no change"}}, "known_limit": "Against measurements of liquid metals on crystals with a gap, this method's works of separation did worse than predicting no change. They are those of ideal, clean faces, and can be many times the measured ones, above all on diamond, SiC and nitrides. Our DFT code often warns that a k-mesh, which is shifted off Γ, lacks the crystal's symmetry. For 107 bulk crystals with that warning, the HSE06 gaps were within 0.1 eV of VASP's. Its effect on the slabs is untested.", "warnings": ["The 4f electrons of Pr are held in the core, as for a trivalent atom, by pslibrary's PAW files with an added f projector that was set by agreement with VASP.", "Nothing tests how far the two crystals would react in time, or whether this interface could be grown. Other faces, endings or oxygen contents can give very different values."], "caution": "Some of these results are doubtful; see the notes after them.", "substrate": {"formula": "CdSe", "space_group": "F-43m", "lattice_lengths_A": [6.111, 6.111, 6.111], "face": "(110)", "cells_in_the_ending": 1, "outer_planes_before_relaxing": "CdSe, CdSe at 2.2 Å", "on_the_relaxed_bare_face": "each element's outermost atom lies at a depth of 0.0 Å for Se and 0.7 Å for Cd", "hse06_gap_eV": 1.39, "r2scan_rvv10_gap_without_spin_orbit_coupling_eV": 1.01, "spin_orbit_coupling_included": true, "bare_ionisation_energy_eV": 6.18, "bare_electron_affinity_eV": 4.79}, "film": {"formula": "PrHg", "space_group": "Pm-3m", "lattice_lengths_A": [3.825, 3.825, 3.825], "face": "(110)", "cells_in_the_ending": 1, "outer_planes_before_relaxing": "PrHg, PrHg at 2.7 Å", "on_the_relaxed_bare_face": "each element's outermost atom lies at a depth of 0.0 Å for Pr and 0.2 Å for Hg", "note": "The lattice lengths are the unstrained crystal's, and the bare levels the strained film's.", "bare_work_function_eV": 3.44}, "fit": "4 cells of PrHg(110) on 3 of CdSe(110), with [001] along [1-1-2], in 79.2 Å² and 106 atoms; the film is strained by −2.2% and −2.2% in the plane and +2.5% along its normal", "values": {"electron_barrier_eV": -0.32, "hole_barrier_eV": 1.71, "work_of_separation_J_per_m2": 1.45, "shortest_distance_across_A": 2.75, "interface_dipole_eV": -1.04}, "standard_errors": {"electron_barrier_eV": 0.32, "hole_barrier_eV": 0.32, "interface_dipole_eV": 0.32}, "definitions": {"electron_barrier_eV": "The substrate's conduction edge less the Fermi level.", "hole_barrier_eV": "The Fermi level less the substrate's valence edge.", "work_of_separation_J_per_m2": "The energy to part the interface into two relaxed slabs, with the film still strained.", "shortest_distance_across_A": "The shortest distance between an atom of the substrate and one of the film.", "interface_dipole_eV": "How far joining raises the film's levels against the substrate's, from where a common vacuum level puts them.", "standard_errors": "Rough allowances for tied endings, a field in a slab, charge in r²SCAN's bands or a semimetal's gap on the k-mesh. They aren't statistical, and leave out the method's own error."}, "search": ["the learned potential PET-MAD, with D3's dispersion, relaxed 32 placings, and has a work of separation of 1.46 J/m² for this one", "CdSe ends, before relaxing and in one cell of its face, in CdSe, CdSe at 2.2 Å", "PrHg ends, before relaxing and in one cell of its face, in PrHg, PrHg at 2.7 Å", "the potential has no spin, and was given La in place of Pr"], "other_endings": [], "bonding": "shortest distance across 2.75 Å (Hg–Cd, the film's atom first); contacts within 1.17 times their covalent radii and 0.7 Å of both atoms' shortest: Hg–Cd 3.8 per nm² at 2.75–2.84 Å, Pr–Se 8.8 per nm² at 2.85–3.40 Å, Pr–Cd 5.0 per nm² at 3.23–3.40 Å", "structure": {"cell_A": [[4.321, 6.111, 0.0], [-8.642, 6.111, 0.0], [0.0, 0.0, 50.4]], "symbols": "Cd Se Cd Se Cd Se Cd Se Cd Se Cd Se Cd Se Cd Se Cd Se Cd Se Cd Se Cd Se Cd Se Cd Se Cd Se Cd Se Cd Se Cd Se Cd Se Cd Se Cd Se Cd Se Cd Se Cd Se Cd Se Cd Se Cd Se Cd Se Cd Se Cd Se Cd Se Cd Se Cd Se Pr Hg Pr Hg Pr Hg Pr Hg Pr Hg Pr Hg Pr Hg Pr Hg Pr Hg Pr Hg Pr Hg Pr Hg Pr Hg Pr Hg Pr Hg Pr Hg Pr Hg Pr Hg Pr Hg Pr Hg", "substrate_atoms": 66, "positions_from_the_learned_potential_A": [[-4.32, 6.59, 7.92], [-2.15, 7.8, 7.19], [-2.16, 9.18, 9.41], [-4.32, 10.71, 9.58], [-4.32, 6.15, 11.74], [-2.16, 7.68, 11.65], [-2.16, 9.17, 13.84], [-4.32, 10.69, 13.84], [-4.32, 6.11, 16.0], [-2.16, 7.64, 16.0], [-2.16, 9.17, 18.16], [-4.32, 10.69, 18.16], [-4.32, 6.11, 20.32], [-2.16, 7.64, 20.32], [-2.16, 9.17, 22.48], [-4.32, 10.69, 22.48], [-4.32, 6.14, 24.6], [-2.13, 7.6, 24.62], [-2.15, 9.23, 26.67], [-4.33, 10.76, 26.76], [-3.97, 5.34, 29.3], [-2.33, 7.74, 28.82], [0.0, 0.48, 7.92], [-6.48, 7.8, 7.19], [2.17, 3.07, 9.41], [0.0, 4.6, 9.58], [0.01, 0.04, 11.74], [-6.48, 7.68, 11.65], [2.16, 3.06, 13.84], [-0.0, 4.58, 13.84], [0.0, 0.0, 16.0], [-6.48, 7.64, 16.0], [2.16, 3.06, 18.16], [-0.0, 4.58, 18.16], [-0.0, 0.0, 20.32], [-6.48, 7.64, 20.32], [2.16, 3.06, 22.48], [-0.0, 4.58, 22.48], [-0.02, 0.03, 24.58], [-6.5, 7.64, 24.64], [2.19, 3.12, 26.68], [0.01, 4.68, 27.09], [3.93, 5.75, 29.15], [-6.17, 7.55, 28.89], [0.0, 6.59, 7.92], [-2.15, 1.69, 7.19], [-2.16, 3.07, 9.41], [-4.32, 4.6, 9.58], [0.01, 6.15, 11.74], [-2.16, 1.57, 11.65], [-2.16, 3.06, 13.84], [-4.32, 4.58, 13.84], [0.0, 6.11, 16.0], [2.16, 7.64, 16.0], [-2.16, 3.06, 18.16], [-4.32, 4.58, 18.16], [0.0, 6.11, 20.32], [-2.16, 1.53, 20.32], [-2.16, 3.06, 22.48], [-4.32, 4.58, 22.48], [0.01, 6.04, 24.69], [2.14, 7.62, 24.64], [-2.16, 3.16, 26.65], [-4.33, 4.63, 26.78], [0.29, 3.01, 29.39], [1.97, 7.76, 28.88], [-4.33, 9.33, 43.21], [-1.09, 9.33, 42.78], [-2.18, 7.8, 40.05], [-3.24, 10.88, 40.47], [-4.35, 9.34, 37.3], [-1.11, 9.34, 37.3], [-1.98, 7.63, 34.29], [-3.47, 10.54, 34.06], [-4.14, 8.94, 30.78], [-1.02, 9.41, 31.82], [-0.01, 6.28, 43.21], [3.23, 6.28, 42.78], [2.14, 4.75, 40.05], [1.08, 7.82, 40.47], [-0.03, 6.29, 37.3], [3.22, 6.29, 37.3], [1.95, 4.91, 34.58], [1.16, 8.04, 34.53], [-0.25, 6.25, 30.11], [3.12, 5.8, 31.89], [-6.49, 6.28, 43.21], [-3.25, 6.28, 42.78], [-4.34, 4.75, 40.05], [-5.4, 7.82, 40.47], [-6.51, 6.29, 37.3], [-3.27, 6.29, 37.3], [-4.64, 4.92, 34.65], [-5.28, 8.05, 34.05], [-6.66, 6.28, 31.52], [-3.22, 5.98, 31.98], [-2.17, 3.22, 43.21], [1.07, 3.22, 42.78], [-0.02, 1.69, 40.05], [-1.08, 4.76, 40.47], [-2.19, 3.23, 37.3], [1.05, 3.23, 37.3], [0.17, 1.49, 34.52], [-1.27, 4.5, 34.38], [-2.17, 2.96, 31.6], [0.97, 3.57, 32.03]], "relaxed_positions_A": [[-4.32, 6.59, 7.92], [-2.15, 7.8, 7.19], [-2.16, 9.18, 9.41], [-4.32, 10.71, 9.58], [-4.32, 6.15, 11.74], [-2.16, 7.68, 11.65], [-2.16, 9.17, 13.84], [-4.32, 10.69, 13.84], [-4.32, 6.11, 16.0], [-2.16, 7.64, 16.0], [-2.16, 9.17, 18.16], [-4.32, 10.69, 18.16], [-4.32, 6.11, 20.32], [-2.16, 7.64, 20.32], [-2.16, 9.17, 22.48], [-4.32, 10.69, 22.48], [-4.33, 6.15, 24.64], [-2.13, 7.59, 24.58], [-2.17, 9.2, 26.66], [-4.33, 10.75, 26.74], [-4.03, 5.28, 29.33], [-2.44, 7.68, 28.75], [0.0, 0.48, 7.92], [-6.48, 7.8, 7.19], [2.17, 3.07, 9.41], [0.0, 4.6, 9.58], [0.01, 0.04, 11.74], [-6.48, 7.68, 11.65], [2.16, 3.06, 13.84], [0.0, 4.58, 13.84], [0.0, 0.0, 16.0], [-6.48, 7.64, 16.0], [2.16, 3.06, 18.16], [0.0, 4.58, 18.16], [0.0, 0.0, 20.32], [-6.48, 7.64, 20.32], [2.16, 3.06, 22.48], [0.0, 4.58, 22.48], [-0.02, 0.05, 24.6], [-6.5, 7.67, 24.66], [2.18, 3.12, 26.77], [-0.01, 4.69, 27.08], [4.14, 5.7, 29.17], [-6.22, 7.58, 28.99], [0.0, 6.59, 7.92], [-2.15, 1.69, 7.19], [-2.16, 3.07, 9.41], [-4.32, 4.6, 9.58], [0.01, 6.15, 11.74], [-2.16, 1.57, 11.65], [-2.16, 3.06, 13.84], [-4.32, 4.58, 13.84], [0.0, 6.11, 16.0], [2.16, 7.64, 16.0], [-2.16, 3.06, 18.16], [-4.32, 4.58, 18.16], [0.0, 6.11, 20.32], [-2.16, 1.53, 20.32], [-2.16, 3.06, 22.48], [-4.32, 4.58, 22.48], [0.01, 6.02, 24.73], [2.13, 7.64, 24.64], [-2.18, 3.12, 26.72], [-4.35, 4.6, 26.77], [0.19, 3.0, 29.42], [2.06, 7.65, 28.92], [-4.36, 9.34, 43.07], [-1.12, 9.34, 42.64], [-2.22, 7.81, 39.91], [-3.27, 10.88, 40.33], [-4.38, 9.34, 37.16], [-1.14, 9.34, 37.16], [-1.98, 7.61, 34.19], [-3.5, 10.48, 34.02], [-4.09, 8.91, 30.88], [-0.97, 9.28, 31.79], [-0.04, 6.28, 43.07], [3.2, 6.28, 42.64], [2.1, 4.75, 39.91], [1.05, 7.82, 40.33], [-0.06, 6.29, 37.16], [3.18, 6.29, 37.16], [1.91, 4.96, 34.46], [1.13, 8.04, 34.51], [-0.31, 6.3, 30.06], [3.14, 5.82, 31.82], [-6.53, 6.28, 43.07], [-3.28, 6.28, 42.64], [-4.38, 4.75, 39.91], [-5.43, 7.82, 40.33], [-6.54, 6.29, 37.16], [-3.3, 6.29, 37.16], [-4.66, 4.92, 34.57], [-5.28, 8.07, 34.03], [-6.59, 6.17, 31.61], [-3.17, 5.92, 31.94], [-2.2, 3.23, 43.07], [1.04, 3.23, 42.64], [-0.06, 1.69, 39.91], [-1.11, 4.77, 40.33], [-2.22, 3.23, 37.16], [1.02, 3.23, 37.16], [0.19, 1.49, 34.38], [-1.26, 4.5, 34.36], [-2.16, 2.94, 31.64], [1.04, 3.56, 31.96]], "largest_force_eV_per_A": 0.042}, "notes_on_the_results": {"warnings": ["The Fermi level has reached r²SCAN's own conduction band, whose carriers hold it back, so the barriers are less sure. The edges are read just behind the relaxed atoms.", "A negative barrier's size isn't reliable, since the edges were corrected after the charge had settled, and the k-mesh misses the band's extremum. It means that there is little or no barrier, and that the other is about the gap.", "The joined cell has rearranged, moving an atom of Cd in CdSe by 3.2 Å and an atom of Pr in PrHg by 1.6 Å, and another search could end elsewhere.", "In the joined cell, through much of the slab of PrHg, some distances between neighbours have changed by about 0.4 Å beyond any strain, so it may no longer have the structure that is named."]}, "run_times": ["structure search with the learned potential PET-MAD and D3 (106 atoms): 224 s on 16 vCPUs (AMD EPYC).", "r²SCAN+rVV10 potentials and edges of a bulk crystal in our DFT code (2 atoms): 6 s on 16 vCPUs (Intel Xeon).", "HSE06 band edges of a bulk crystal in our DFT code (2 atoms): 11 s on 16 vCPUs (Intel Xeon).", "r²SCAN+rVV10 relaxation of a slab in our DFT code, 3 runs (40 to 106 atoms): 36 to 299 s each on 16 vCPUs (AMD EPYC).", "r²SCAN+rVV10 single point of a slab in our DFT code, 3 runs (40 to 106 atoms): 46 to 462 s each on 16 vCPUs (AMD EPYC)."]}